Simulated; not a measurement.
{"material": "R-3m SrCN₂(01-12) on R-3c LaAlO₃(10-14)", "family": "junctions of semiconductors and insulators", "design": {"substrate": "LaAlO3", "film": "SrCN2", "fit": 1}, "method": "One abrupt interface between two stoichiometric slabs in vacuum, at 0 K, with the film strained to the substrate. Indices are on the axes of each space group's standard setting. Each crystal was relaxed beforehand in r²SCAN+rVV10 in VASP. The learned potential PET-MAD ranked its faces and endings, and with D3 chose the arrangement, and but for magnetic metals and some other magnets set the film's thinning and inner displacements and each slab's far face, which DFT holds as they are. r²SCAN+rVV10 in our DFT code (PAW, 480 eV, dipole correction) relaxed up to 6 Å on each side of the interface, and the same atoms of each slab alone, for up to three pairs of endings. The values are those of the pair with the highest work of separation less the cost of its two cuts, which is the potential's less what the bare slabs gain in DFT. Band edges are those of the unstrained bulk crystals in HSE06, plus any spin–orbit shift from r²SCAN in VASP, lined up by the atoms' potentials in each slab's middle, and followed to the interface along any field there.", "check_against_measurements": {"summary": "The valence offsets were compared with published measurements on 103 pairs, whatever face was measured, and the conduction offsets on 40, many of them derived from measured gaps. They were 0.91 and 0.93 eV off (root mean square). Half of the valence offsets were within 0.38 eV, but 19 missed by over 1 eV, and the worst by 3.9 eV. Sorted afterwards, those with a face that is said to be made neutral by a partly filled plane, or with a warning of a field, did no better than predicting no change, and those with a gap of over 6 eV were about 1.2 eV off. The work and the dipole are unchecked. About a fifth of the library was added after this comparison: most of its magnets, ordered alloys and semimetals, every crystal of over 24 atoms, and those with Pr, Nd or a noble gas.", "properties": {"valence offset": {"bar": "missed, with a mean error in a change of 0.92 eV, against a bar of 0.35 and 1.76 for predicting no change", "least_change_taken_as_resolved": "0.95 eV"}, "conduction offset": {"bar": "missed, with a mean error in a change of 0.70 eV, against a bar of 0.35 and 1.42 for predicting no change", "least_change_taken_as_resolved": "0.95 eV"}}}, "known_limit": "Our DFT code often warns that a k-mesh, which is shifted off Γ, lacks the crystal's symmetry. For 107 bulk crystals with that warning, the HSE06 gaps were within 0.1 eV of VASP's. Its effect on the slabs is untested.", "warnings": ["Nothing tests how far the two crystals would react in time, or whether this interface could be grown. Other faces, endings or oxygen contents can give very different values."], "caution": "Some of these results are doubtful; see the notes after them.", "substrate": {"formula": "LaAlO3", "space_group": "R-3c", "lattice_lengths_A": [5.35, 5.35, 13.066], "face": "(10-14)", "cells_in_the_ending": 1, "outer_planes_before_relaxing": "O₂, La₂Al₂O₂ at 1.4 Å, O₄ at 2.7 Å (the cut goes through a plane of O₄, and leaves it partly filled, with O₂)", "on_the_relaxed_bare_face": "each element's outermost atom lies at a depth of 0.0 Å for O, 0.9 Å for La and 1.1 Å for Al", "hse06_gap_eV": 5.24, "r2scan_rvv10_gap_without_spin_orbit_coupling_eV": 4.34, "spin_orbit_coupling_included": true, "bare_ionisation_energy_eV": 7.46, "bare_electron_affinity_eV": 2.21}, "film": {"formula": "SrCN2", "space_group": "R-3m", "lattice_lengths_A": [3.952, 3.952, 15.122], "face": "(01-12)", "cells_in_the_ending": 1, "outer_planes_before_relaxing": "N, SrC at 0.5 Å, N at 1.0 Å", "on_the_relaxed_bare_face": "each element's outermost atom lies at a depth of 0.0 Å for N, 0.6 Å for C and 0.6 Å for Sr", "note": "The lattice lengths are the unstrained crystal's, and the bare levels the strained film's.", "hse06_gap_eV": 4.41, "r2scan_rvv10_gap_without_spin_orbit_coupling_eV": 3.46, "spin_orbit_coupling_included": true, "bare_ionisation_energy_eV": 5.4, "bare_electron_affinity_eV": 0.99}, "fit": "2 cells of SrCN₂(01-12) on 1 of LaAlO₃(10-14), with [01-1-1] along [1-210], in 40.4 Å² and 118 atoms; the film is strained by −3.3% and −4.4% in the plane and +4.7% along its normal", "values": {"valence_offset_eV": 0.28, "conduction_offset_eV": -0.56, "work_of_separation_J_per_m2": 1.64, "shortest_distance_across_A": 2.07, "interface_dipole_eV": -1.78, "alignment": "straddling (type I), with the lower conduction edge in SrCN₂ and the higher valence edge in SrCN₂"}, "standard_errors": {}, "definitions": {"valence_offset_eV": "The film's valence edge less the substrate's.", "conduction_offset_eV": "The film's conduction edge less the substrate's.", "work_of_separation_J_per_m2": "The energy to part the interface into two relaxed slabs, with the film still strained.", "shortest_distance_across_A": "The shortest distance between an atom of the substrate and one of the film.", "interface_dipole_eV": "How far joining raises the film's levels against the substrate's, from where a common vacuum level puts them."}, "search": ["the learned potential PET-MAD, with D3's dispersion, relaxed 64 placings of 3 pairs of endings, and has a work of separation of 1.75 J/m² for this one", "LaAlO₃ ends, before relaxing and in one cell of its face, in O₂, La₂Al₂O₂ at 1.4 Å, O₄ at 2.7 Å (the cut goes through a plane of O₄, and leaves it partly filled, with O₂)", "SrCN₂ ends, before relaxing and in one cell of its face, in N, SrC at 0.5 Å, N at 1.0 Å"], "other_endings": ["in the same DFT with LaAlO₃ ending in O₂, La₂Al₂O₂ at 1.3 Å, O₄ at 2.6 Å (the cut goes through a plane of O₄, and leaves it partly filled, with O₂), which ranks 0.50 J/m² behind: valence offset +1.44 eV, conduction offset +0.60 eV, dipole −0.71 eV and work of separation 0.97 J/m², with a bare ionisation energy of 7.54 eV for LaAlO₃ and Sr–O nearest across (its joined cell's furthest atom, of Sr, moved 0.55 Å)", "in the same DFT with LaAlO₃ ending in another arrangement of the same planes, which ranks 0.63 J/m² behind: valence offset +1.51 eV, conduction offset +0.68 eV, dipole −0.75 eV and work of separation 0.96 J/m², with a bare ionisation energy of 7.66 eV for LaAlO₃ and Sr–O nearest across (its joined cell's furthest atom, of Sr, moved 0.54 Å)"], "bonding": "shortest distance across 2.07 Å (N–Al, the film's atom first); contacts within 1.17 times their covalent radii and 0.7 Å of both atoms' shortest: N–Al 4.9 per nm² at 2.07–2.08 Å, Sr–O 14.8 per nm² at 2.52–2.76 Å, N–La 2.5 per nm² at 2.73 Å, C–La 4.9 per nm² at 3.00 Å", "structure": {"cell_A": [[5.35, 0.0, 0.0], [0.0, 7.558, 0.0], [0.0, 0.0, 50.4]], "symbols": "O O La La Al Al O O O O O O La La Al Al O O O O O O La La Al Al O O O O O O La La Al Al O O O O O O La La Al Al O O O O O O La La Al Al O O O O O O La La Al Al O O O O N Sr C N N Sr C N N Sr C N N Sr C N N Sr C N N Sr C N N Sr C N N Sr C N N Sr C N N Sr C N N Sr C N N Sr C N", "substrate_atoms": 70, "positions_from_the_learned_potential_A": [[4.33, 3.74, 7.07], [4.32, 7.54, 7.11], [5.27, 5.64, 8.03], [5.29, 1.87, 8.07], [2.84, 3.74, 8.16], [2.82, 7.55, 8.18], [2.6, 5.64, 8.04], [2.48, 1.87, 7.98], [1.25, 7.49, 9.26], [3.93, 3.67, 9.58], [1.31, 3.79, 9.33], [3.87, 0.05, 9.65], [2.65, 1.88, 10.82], [2.65, 5.63, 10.77], [0.01, 7.54, 10.77], [5.34, 3.75, 10.77], [0.13, 1.86, 10.79], [5.26, 5.65, 10.76], [4.01, 3.67, 12.13], [1.43, 7.44, 12.02], [4.12, 0.06, 12.24], [1.33, 3.85, 12.12], [5.35, 5.65, 13.45], [5.35, 1.87, 13.45], [2.67, 3.76, 13.45], [2.67, 7.54, 13.45], [2.83, 5.65, 13.45], [2.52, 1.87, 13.45], [1.26, 7.43, 14.71], [4.09, 3.65, 14.71], [1.41, 3.87, 14.86], [3.94, 0.09, 14.86], [2.67, 1.88, 16.12], [2.67, 5.65, 16.12], [5.35, 7.54, 16.12], [5.35, 3.76, 16.12], [0.15, 1.88, 16.12], [5.2, 5.65, 16.12], [3.94, 3.66, 17.38], [1.41, 7.44, 17.38], [4.09, 0.1, 17.53], [1.26, 3.87, 17.53], [5.35, 5.66, 18.79], [5.35, 1.88, 18.79], [2.67, 3.77, 18.79], [2.67, 7.55, 18.79], [2.83, 5.66, 18.79], [2.52, 1.88, 18.79], [1.3, 7.46, 20.09], [4.11, 3.68, 20.02], [1.42, 3.87, 20.2], [3.98, 0.09, 20.13], [2.67, 1.88, 21.46], [2.67, 5.68, 21.48], [5.34, 7.56, 21.44], [5.35, 3.78, 21.44], [0.13, 1.89, 21.45], [5.23, 5.66, 21.45], [3.9, 3.69, 22.64], [1.3, 7.46, 22.81], [3.99, 0.07, 22.73], [1.22, 3.86, 22.9], [5.33, 5.71, 24.1], [5.34, 1.93, 24.1], [2.71, 3.77, 24.1], [2.72, 0.01, 24.11], [2.75, 5.66, 24.06], [2.52, 1.88, 24.06], [4.12, 3.69, 25.26], [4.07, 0.04, 25.33], [1.06, 3.56, 43.33], [4.88, 1.67, 42.74], [2.14, 7.34, 42.76], [3.23, 7.34, 42.18], [5.24, 1.67, 40.21], [3.59, 7.34, 39.58], [0.92, 1.67, 39.55], [1.95, 1.67, 38.89], [4.02, 3.61, 37.0], [2.36, 1.63, 36.32], [5.04, 7.3, 36.32], [0.7, 7.2, 35.64], [2.66, 1.72, 33.74], [1.0, 7.3, 33.06], [3.67, 1.63, 33.06], [4.69, 1.53, 32.37], [1.37, 3.5, 30.44], [5.05, 1.61, 29.83], [2.35, 7.29, 29.69], [3.34, 7.3, 28.94], [0.4, 1.27, 27.4], [3.17, 5.71, 26.78], [0.85, 0.52, 26.56], [1.4, 7.42, 25.68], [1.06, 7.34, 43.33], [4.88, 5.45, 42.74], [2.14, 3.56, 42.76], [3.23, 3.56, 42.18], [5.24, 5.45, 40.21], [3.59, 3.56, 39.58], [0.92, 5.45, 39.55], [1.95, 5.45, 38.89], [4.02, 7.39, 37.0], [2.36, 5.41, 36.32], [5.04, 3.52, 36.32], [0.7, 3.42, 35.64], [2.66, 5.5, 33.74], [1.0, 3.52, 33.06], [3.67, 5.41, 33.06], [4.69, 5.31, 32.37], [1.38, 7.27, 30.43], [5.03, 5.39, 29.85], [2.35, 3.5, 29.7], [3.34, 3.51, 28.96], [0.32, 5.07, 27.43], [3.16, 1.93, 26.79], [0.84, 4.37, 26.6], [1.46, 3.76, 25.72]], "relaxed_positions_A": [[4.33, 3.74, 7.07], [4.32, 7.54, 7.11], [5.27, 5.64, 8.03], [5.29, 1.87, 8.07], [2.84, 3.74, 8.16], [2.82, 7.55, 8.18], [2.6, 5.64, 8.04], [2.48, 1.87, 7.98], [1.25, 7.49, 9.26], [3.93, 3.67, 9.58], [1.31, 3.79, 9.33], [3.87, 0.05, 9.65], [2.65, 1.88, 10.82], [2.65, 5.63, 10.77], [0.01, 7.54, 10.77], [5.34, 3.75, 10.77], [0.13, 1.86, 10.79], [5.26, 5.65, 10.76], [4.01, 3.67, 12.13], [1.43, 7.44, 12.02], [4.12, 0.06, 12.24], [1.33, 3.85, 12.12], [5.35, 5.65, 13.45], [5.35, 1.87, 13.45], [2.67, 3.76, 13.45], [2.67, 7.54, 13.45], [2.83, 5.65, 13.45], [2.52, 1.87, 13.45], [1.26, 7.43, 14.71], [4.09, 3.65, 14.71], [1.41, 3.87, 14.86], [3.94, 0.09, 14.86], [2.67, 1.88, 16.12], [2.67, 5.65, 16.12], [5.35, 7.54, 16.12], [5.35, 3.76, 16.12], [0.15, 1.88, 16.12], [5.2, 5.65, 16.12], [3.94, 3.66, 17.38], [1.41, 7.44, 17.38], [4.09, 0.1, 17.53], [1.26, 3.87, 17.53], [5.35, 5.66, 18.79], [5.35, 1.88, 18.79], [2.67, 3.77, 18.79], [2.67, 7.55, 18.79], [2.83, 5.66, 18.79], [2.52, 1.88, 18.79], [1.3, 7.46, 20.1], [4.1, 3.68, 20.03], [1.42, 3.87, 20.22], [3.98, 0.1, 20.15], [2.67, 1.88, 21.46], [2.67, 5.68, 21.48], [5.34, 7.56, 21.46], [5.35, 3.78, 21.46], [0.14, 1.89, 21.48], [5.22, 5.67, 21.47], [3.9, 3.69, 22.66], [1.31, 7.47, 22.84], [3.99, 0.08, 22.75], [1.22, 3.87, 22.93], [5.33, 5.71, 24.12], [5.34, 1.92, 24.12], [2.71, 3.78, 24.12], [2.72, 0.01, 24.13], [2.75, 5.66, 24.1], [2.52, 1.89, 24.1], [4.12, 3.71, 25.29], [4.07, 0.04, 25.36], [1.02, 3.53, 43.38], [4.83, 1.64, 42.79], [2.09, 7.31, 42.81], [3.18, 7.31, 42.23], [5.19, 1.64, 40.26], [3.54, 7.31, 39.63], [0.87, 1.65, 39.6], [1.9, 1.65, 38.94], [3.97, 3.58, 37.05], [2.32, 1.6, 36.37], [4.99, 7.27, 36.37], [0.66, 7.18, 35.69], [2.61, 1.69, 33.79], [0.95, 7.27, 33.1], [3.62, 1.6, 33.1], [4.64, 1.51, 32.42], [1.36, 3.47, 30.53], [5.05, 1.58, 29.86], [2.34, 7.25, 29.78], [3.33, 7.25, 29.04], [0.41, 1.25, 27.48], [3.17, 5.71, 26.78], [0.85, 0.51, 26.62], [1.4, 7.42, 25.72], [1.02, 7.31, 43.38], [4.83, 5.42, 42.79], [2.09, 3.53, 42.81], [3.18, 3.53, 42.23], [5.19, 5.42, 40.26], [3.54, 3.54, 39.63], [0.87, 5.43, 39.6], [1.9, 5.43, 38.94], [3.97, 7.36, 37.05], [2.32, 5.38, 36.37], [4.99, 3.49, 36.37], [0.66, 3.4, 35.69], [2.61, 5.47, 33.79], [0.95, 3.49, 33.1], [3.62, 5.38, 33.1], [4.64, 5.29, 32.42], [1.37, 7.24, 30.53], [5.02, 5.36, 29.88], [2.34, 3.46, 29.79], [3.33, 3.46, 29.06], [0.33, 5.05, 27.51], [3.16, 1.92, 26.79], [0.84, 4.35, 26.66], [1.46, 3.77, 25.77]], "largest_force_eV_per_A": 0.05}, "notes_on_the_results": {"warnings": ["LaAlO₃'s bare levels, and so the dipole, are those of its partly filled plane, and may be far from a real surface's. So may the line-up, where the crystals hardly bond.", "The joined cell has rearranged, moving an atom of N in SrCN₂ by 1.7 Å, and another search could end elsewhere."]}, "run_times": ["structure search with the learned potential PET-MAD and D3 (118 atoms): 557 s on 16 vCPUs (AMD EPYC).", "r²SCAN+rVV10 potentials and edges of a bulk crystal in our DFT code, 2 runs (4 to 10 atoms): 8 to 9 s each on 16 vCPUs (AMD EPYC, Intel Xeon).", "HSE06 band edges of a bulk crystal in our DFT code, 2 runs (4 to 10 atoms): 6 s each on 16 vCPUs (AMD EPYC).", "r²SCAN+rVV10 relaxation of a slab in our DFT code, 7 runs (48 to 118 atoms): 35 to 299 s each on 16 vCPUs (AMD EPYC, Intel Xeon).", "r²SCAN+rVV10 single point of a slab in our DFT code, 7 runs (48 to 118 atoms): 25 to 313 s each on 16 vCPUs (AMD EPYC)."]}